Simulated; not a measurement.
{"series": "Adsorption of AsH3 on fluorinated crystalline oxides", "what_changes": "the oxide", "about": "These values are gathered from the members' own records, and the series may have further members that aren't given here. A pair of members is compared in the methods that have both. The methods disagree on it if two put it in opposite orders, each by more than any stated margin, and it's otherwise too close to tell if one is within that margin. Signs are counted likewise. A percentage is null where the mean size is within the margin. Agreement between methods doesn't show that they're right.", "quantities": [{"quantity": "adsorption energy, in eV", "methods_and_checks": ["Plane-wave PAW DFT, with one adsorbate in a periodic slab's cell. A learned potential proposed the poses, r²SCAN+rVV10 relaxed the best, and the other functionals took its lowest structure, which they relaxed again on metals and left as it was elsewhere, so another form may be lower in them. Each value is for the lowest structure found in which the adsorbate stays whole, counted from the clean slab and the free adsorbate, and is negative for binding. A member that reacted in every start, or in effect in its lowest structure, is missing. Reactions weren't searched for and no barrier was calculated, so a member with no remark on a lower product may be only metastable too. Members can also differ in their cell, as each one's coverage shows, and unlike surfaces in their slab's thickness and in how fully they're ended."], "members": [{"member": "fluorinated α-Al₂O₃(0001), with 15.3 bridging F per nm²", "note": "0.7 per nm²; no bond to the surface; its class is unchecked against measurements", "r²SCAN+rVV10": -0.16, "rev-vdW-DF2": -0.14, "RPBE-D3": -0.19, "HSE06-D3": -0.24, "ωB97M-V": -0.17}, {"member": "α-cristobalite SiO₂(101) with 4.9 F per nm²", "note": "0.6 per nm²; no bond to the surface; its class is unchecked against measurements", "r²SCAN+rVV10": -0.24, "rev-vdW-DF2": -0.19, "RPBE-D3": -0.22, "HSE06-D3": -0.29, "ωB97M-V": -0.25}, {"member": "fluorinated anatase TiO₂(101), with 5.2 terminal F and 5.2 bridging F per nm²", "note": "0.9 per nm²; no bond to the surface; its class is unchecked against measurements", "r²SCAN+rVV10": -0.22, "rev-vdW-DF2": -0.17, "RPBE-D3": -0.23, "HSE06-D3": -0.31, "ωB97M-V": -0.23}, {"member": "fluorinated wurtzite ZnO(10-10), with 11.9 F per nm²", "note": "0.7 per nm²; As bonded to the surface's Zn at 2.45 Å, with 1 Zn–O bond of the slab opened; counted from a metastable form of the clean slab; its class is unchecked against measurements", "r²SCAN+rVV10": -0.63, "rev-vdW-DF2": -0.58, "RPBE-D3": -0.56, "HSE06-D3": -0.68, "ωB97M-V": -0.63}, {"member": "fluorinated β-Ga₂O₃(010), with 2.9 terminal F and 8.7 bridging F per nm²", "note": "0.7 per nm²; As bonded to the surface's Ga at 2.45 Å, with 1 Ga–F bond of the slab opened; counted from a metastable form of the clean slab; its class is unchecked against measurements", "r²SCAN+rVV10": -1.22, "rev-vdW-DF2": -1.04, "RPBE-D3": -0.94, "HSE06-D3": -1.3, "ωB97M-V": -1.16}, {"member": "fluorinated bixbyite Y₂O₃(111), with 3.1 bridging F per nm²", "note": "0.5 per nm²; As bonded to the surface's Y at 3.18 Å; its class is unchecked against measurements", "r²SCAN+rVV10": -0.51, "rev-vdW-DF2": -0.44, "RPBE-D3": -0.5, "HSE06-D3": -0.68, "ωB97M-V": -0.53}, {"member": "fluorinated monoclinic ZrO₂(-111), with 18.0 F per nm²", "note": "0.8 per nm²; As bonded to the surface's Zr at 3.10 Å, with 1 Zr–F bond of the slab opened; counted from a metastable form of the clean slab; its class is unchecked against measurements", "r²SCAN+rVV10": -0.51, "rev-vdW-DF2": -0.39, "RPBE-D3": -0.34, "HSE06-D3": -0.7, "ωB97M-V": -0.54}, {"member": "fluorinated bixbyite In₂O₃(111), with 3.4 bridging F per nm²", "note": "0.6 per nm²; As bonded to the surface's In at 2.84 Å; its class is unchecked against measurements; its own record has a doubt", "r²SCAN+rVV10": -0.73, "rev-vdW-DF2": -0.59, "RPBE-D3": -0.56, "HSE06-D3": -0.83, "ωB97M-V": -0.7}, {"member": "fluorinated rutile SnO₂(110), with 4.7 terminal F and 4.7 bridging F per nm²", "note": "0.8 per nm²; no bond to the surface; on a denser k-mesh than usual; its class is unchecked against measurements", "r²SCAN+rVV10": -0.33, "rev-vdW-DF2": -0.36, "RPBE-D3": -0.33}, {"member": "fluorinated monoclinic HfO₂(-111), with 18.3 F per nm²", "note": "0.8 per nm²; As bonded to the surface's Hf at 3.07 Å, with 1 Hf–F bond of the slab opened; counted from a metastable form of the clean slab; its class is unchecked against measurements", "r²SCAN+rVV10": -0.53, "rev-vdW-DF2": -0.38, "RPBE-D3": -0.31, "HSE06-D3": -0.68, "ωB97M-V": -0.54}], "agreement": {"margin": 0.05, "all methods": {"on_each_member's_sign": {"agree": 10, "disagree": 0}, "on_each_pair's_order": {"agree": 33, "disagree": 0, "too_close_to_tell": 12}}, "rev-vdW-DF2 against r²SCAN+rVV10": {"on_each_member's_sign": {"agree": 10, "disagree": 0}, "on_each_pair's_order": {"agree": 36, "disagree": 0, "too_close_to_tell": 9}, "mean_difference": 0.08, "mean_absolute_difference_as_percent_of_the_mean_size": 16.9, "mean_absolute_difference_in_changes_between_members_as_percent_of_their_mean_size": 22.2}, "RPBE-D3 against r²SCAN+rVV10": {"on_each_member's_sign": {"agree": 10, "disagree": 0}, "on_each_pair's_order": {"agree": 36, "disagree": 0, "too_close_to_tell": 9}, "mean_difference": 0.09, "mean_absolute_difference_as_percent_of_the_mean_size": 19.3, "mean_absolute_difference_in_changes_between_members_as_percent_of_their_mean_size": 36.9}, "HSE06-D3 against r²SCAN+rVV10": {"on_each_member's_sign": {"agree": 9, "disagree": 0}, "on_each_pair's_order": {"agree": 28, "disagree": 0, "too_close_to_tell": 8}, "mean_difference": -0.107, "mean_absolute_difference_as_percent_of_the_mean_size": 20.2, "mean_absolute_difference_in_changes_between_members_as_percent_of_their_mean_size": 16.4}, "ωB97M-V against r²SCAN+rVV10": {"on_each_member's_sign": {"agree": 9, "disagree": 0}, "on_each_pair's_order": {"agree": 32, "disagree": 0, "too_close_to_tell": 4}, "mean_difference": 0.0, "mean_absolute_difference_as_percent_of_the_mean_size": 3.8, "mean_absolute_difference_in_changes_between_members_as_percent_of_their_mean_size": 8.1}}}]}